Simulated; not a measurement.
{"series": "Thermal ALD on δ-Ni₂Si(100) with Si2H6", "what_changes": "the metal's precursor", "about": "These values are gathered from the members' own records, and the series may have further members that aren't given here. A pair of members is compared in the methods that have both. The methods disagree on it if two put it in opposite orders, each by more than any stated margin, and it's otherwise too close to tell if one is within that margin. Signs are counted likewise. A percentage is null where the mean size is within the margin. Agreement between methods doesn't show that they're right.", "quantities": [{"quantity": "the lowest temperature at which the film grows, limited or not, in K", "methods_and_checks": ["Our own mean-field simulations of thermal ALD on one face of the film, every 25 °C from 50 to 650 °C, with rate constants from plane-wave DFT: rev-vdW-DF2's structures and vibrations, and each functional's single points. Doses are 10 Pa of the precursor for 2 s and 100 Pa of each co-reactant for 10 s. optB88-vdW is close kin to rev-vdW-DF2, and RPBE has no dispersion, which can give a molecule a false barrier to landing. The model has only the film's own surface and buries free carbon only where a quantity says so, so it can miss the decomposition that ends a real window. It assumes that by-products never return, so that an uphill cycle can run, that a dose of Si or B limits itself, and that just one layer of a compound film can react in a cycle, and mixes freely. It also assumes that H and a co-reactant's own species don't crowd the precursor's, though in DFT's layers they do. Many windows rest on that, so a note gives rev-vdW-DF2's value with shared crowding where it differs. Each cycle has its own list of steps, whose choice can change a carbon-bearing precursor's growth hundreds of times, and decide whether there is any. A full layer can jam, since a step's products need their whole size in it, which can give a false lack of growth. Growth can be very sensitive to those sizes: making one residue 7% smaller cut one cycle's a hundredfold, and giving fragments that differ only in H their own sizes, in place of one, moved some onsets by over 200 K, in several functionals alike. Growth counts as the film's where it's near its composition, the precursor doesn't go on depositing with its residues, and no one foreign solid stays favoured, with over one atom a nm² of its foreign elements on the face, through all the doses (in unlimited growth, the precursor's) of the last cycle, or of most of the last ones where they swing. One usually is after some dose, so a real film may be impure. Growth doesn't count as self-limited where a longer dose of the precursor, or of a co-reactant with Al or Zn, was found to raise the deposit steeply, to several layers. All four functionals put every checked deposition from a halide, a carbonyl or RuO4 too far uphill, by about half of its enthalpy's mean size, so a lack of growth, or etching, may be false even where they agree. This model missed our pass mark against published processes (70% of each outcome right, and temperatures within 50 K, better than guessing their median and 75% in order). So did an earlier version, whose cases guided its changes. It ran at its own doses, on flat faces, and is fitted to no case, but wasn't built blind to any. Growth counted, self-limited or not, at any temperature that the paper tried, unless one foreign solid stayed favoured. The figures are rev-vdW-DF2's. Its new cases are too few for a pass. Of 6 processes that grew the metal, it grew it in 3, but all of those are just old cases with one more dose. In 6 that grew an oxide or a nitride, it grew no metal, but nothing else either. For 7 precursors, its temperatures of decomposition were a mean 219 K from the published ones (42% of the absolute temperature; +162 K with its sign), or 120 K (23%; +40 K) if their carbon can become graphite, against 85 K for guessing their median. Many of the published ones are only upper bounds, and one is disputed. On the old cases, which are no test of the changes, it grew the metal in 19 of the 24 that did (RPBE in 4, and rev-vdW-DF2 in 2 if every adsorbate crowds every other), and wrongly in 3 of the 11 that didn't. It was off by 78 K (16%; +58 K) in 18 lowest reported temperatures of growth, against 47 K for guessing, and by 267 K (50%; +255 K) in 8 of decomposition, or 126 K (24%; +37 K) with graphite, against 86 K. Temperatures outside 50 to 650 °C count as those ends, and without graphite 9 of the 15 precursors didn't decompose below 650 °C. Most of the processes that grew the metal burn the ligands of Ru, Rh or Ir, and none confirms the model's growth from a chloride, or of a silicide or an aluminide. The model also missed our pass mark on published processes for Co, Cu, Ni, Pt, W and four nitrides, with no silicide or aluminide among them. They were listed beforehand, but the model was then changed after runs on closely related cycles, and a few weren't calculated. In rev-vdW-DF2 it grew the metal in 13 of 15 that did (7 if every adsorbate crowds every other, and 4 in RPBE), though two of those were only a Cu precursor's own decomposition. The count stayed at 13 until more of nitrogen's steps were added, which made it 14, but that came after these results had been seen, so the gain is no test. It grew the metal in just 2 of 12 more that had been set aside as poorer tests. It grew a conducting nitride in 2 of 10 that did, and only from 450 °C. Of 28 that gave an oxide, another nitride or nothing, it wrongly grew the conductor in 11 (4 with that crowding), and nothing in 14. With O₂ or O₃ as the only co-reactant, all 12 processes of Co, Cu, Ni and W really gave oxides, but it gave the metal in 7. It was off by a mean 122 K (23% of the absolute temperature; +89 K with its sign) in 11 lowest reported temperatures of growth, most of all on the nitrides, against 79 K for guessing their median. In 11 temperatures of decomposition, many only bounds and none on Cu or Ni, it was off by 264 K (51%; +264 K), or 135 K (26%; +84 K) with graphite, against 66 K. Those figures count as 650 °C the 2 that didn't grow below that, and the 7 that didn't decompose (1 with graphite)."], "members": [{"member": "Ni(CH2CHCH2)2", "note": "None up to 923 K in rev-vdW-DF2, r²SCAN+rVV10, optB88-vdW and RPBE. Any metal from the precursor by itself grows at this compound face's rates, though it would soon cover the face, so such growth may be false. As the precursor lands, a ligand already lets go of much of its hold on the metal, so its binding includes that, and its first barriers aren't those of the whole molecule. Whether a search finds such a form is partly chance, and can make similar precursors' binding differ by over 2 eV. The precursor's carbon has no sink in the model's main runs, so any that stays shuts the face, and limits the growth by assumption. A lack of deposition by the precursor alone, or a window's upper end, is therefore no sign that it's stable. In the other limit, if its carbon can also become graphite with no barrier, which may be too easy, the precursor alone first goes on depositing at 125 °C in rev-vdW-DF2. Only bare C atoms and chains become graphite, so any other fragments can jam the face, and delay that by over 100 K. Growth counts as self-limited at 150 °C in optB88-vdW, though it's unlimited at a lower temperature. Only thresholds tell the two apart, so it may still rise in step with the dose. In rev-vdW-DF2 at 175 to 300 °C a dose converts or removes nearly all of the main solid in the one layer within reach, so with a deeper reach it might go on. Near or below the simulated amounts of Si*, DFT's layers rebuild the face or react, so their saturation is unsure, and a real face may go on reacting."}, {"member": "Ni(CH2CHCH2)Cp", "note": "None up to 923 K in rev-vdW-DF2, r²SCAN+rVV10, optB88-vdW and RPBE. Any metal from the precursor by itself grows at this compound face's rates, though it would soon cover the face, so such growth may be false. As the precursor lands, a ligand already lets go of much of its hold on the metal, so its binding includes that, and its first barriers aren't those of the whole molecule. Whether a search finds such a form is partly chance, and can make similar precursors' binding differ by over 2 eV. The precursor's carbon has no sink in the model's main runs, so any that stays shuts the face, and limits the growth by assumption. A lack of deposition by the precursor alone, or a window's upper end, is therefore no sign that it's stable. In the other limit, if its carbon can also become graphite with no barrier, which may be too easy, the precursor alone first goes on depositing at 475 °C in rev-vdW-DF2. Only bare C atoms and chains become graphite, so any other fragments can jam the face, and delay that by over 100 K. Near or below the simulated amounts of Si*, DFT's layers rebuild the face or react, so their saturation is unsure, and a real face may go on reacting."}, {"member": "Ni(CO)4", "note": "None up to 923 K in r²SCAN+rVV10 and optB88-vdW. Perhaps lower in rev-vdW-DF2 and RPBE. With shared crowding, 423 K. The cycles already deposit from 398 K in r²SCAN+rVV10 (solid SiO2) and 348 K in optB88-vdW (solid SiO2), and only the favouring of that solid keeps this from counting. How much of it would form wasn't calculated. Any metal from the precursor by itself grows at this compound face's rates, though it would soon cover the face, so such growth may be false. The precursor's carbon has no sink in the model's main runs, so any that stays shuts the face, and limits the growth by assumption. A lack of deposition by the precursor alone, or a window's upper end, is therefore no sign that it's stable. In the other limit, if its carbon can also become graphite with no barrier, which may be too easy, the precursor alone first goes on depositing at 50 °C in rev-vdW-DF2. Only bare C atoms and chains become graphite, so any other fragments can jam the face, and delay that by over 100 K. Near or below the simulated amounts of Si*, DFT's layers rebuild the face or react, so their saturation is unsure, and a real face may go on reacting.", "rev-vdW-DF2": 323.0, "RPBE": 323.0}, {"member": "Ni(EtCp)2", "note": "None up to 923 K in rev-vdW-DF2, r²SCAN+rVV10, optB88-vdW and RPBE. Any metal from the precursor by itself grows at this compound face's rates, though it would soon cover the face, so such growth may be false. At 600 to 625 °C in rev-vdW-DF2 the deposit rises in step with the precursor's dose, though the precursor alone deposits almost nothing. That run has only the shared steps, and may crowd the precursor's own O, N or Si differently, so either result may be false. The precursor's carbon has no sink in the model's main runs, so any that stays shuts the face, and limits the growth by assumption. A lack of deposition by the precursor alone, or a window's upper end, is therefore no sign that it's stable. In the other limit, if its carbon can also become graphite with no barrier, which may be too easy, the precursor alone first goes on depositing at 225 °C in rev-vdW-DF2. Only bare C atoms and chains become graphite, so any other fragments can jam the face, and delay that by over 100 K. Growth counts as self-limited at 425 to 550 °C in rev-vdW-DF2, though it's unlimited at a lower temperature. Only thresholds tell the two apart, so it may still rise in step with the dose. Near or below the simulated amounts of Si*, DFT's layers rebuild the face or react, so their saturation is unsure, and a real face may go on reacting."}, {"member": "Ni(Me-amd)2", "note": "None up to 923 K in r²SCAN+rVV10 and optB88-vdW. Perhaps lower in rev-vdW-DF2 and RPBE. With shared crowding, none. The cycles already deposit from 423 K in r²SCAN+rVV10 (solid Si3N4), and only the favouring of that solid keeps this from counting. How much of it would form wasn't calculated. Any metal from the precursor by itself grows at this compound face's rates, though it would soon cover the face, so such growth may be false. As the precursor lands, a ligand already lets go of much of its hold on the metal, so its binding includes that, and its first barriers aren't those of the whole molecule. Whether a search finds such a form is partly chance, and can make similar precursors' binding differ by over 2 eV. The precursor's carbon has no sink in the model's main runs, so any that stays shuts the face, and limits the growth by assumption. A lack of deposition by the precursor alone, or a window's upper end, is therefore no sign that it's stable. In the other limit, if its carbon can also become graphite with no barrier, which may be too easy, the precursor alone first goes on depositing at 50 °C in rev-vdW-DF2. Only bare C atoms and chains become graphite, so any other fragments can jam the face, and delay that by over 100 K. At 100 to 125 °C in rev-vdW-DF2; 150 °C in r²SCAN+rVV10 the cycles don't settle, but swing, and their mean is given. Such swings need the model's uniform layer, and may not be real. In rev-vdW-DF2 at 125 to 150 °C a dose converts or removes nearly all of the main solid in the one layer within reach, so with a deeper reach it might go on. Near or below the simulated amounts of Si*, DFT's layers rebuild the face or react, so their saturation is unsure, and a real face may go on reacting.", "rev-vdW-DF2": 323.0, "RPBE": 323.0}, {"member": "Ni(PF3)4", "note": "None up to 923 K in rev-vdW-DF2, r²SCAN+rVV10, optB88-vdW and RPBE. Any metal from the precursor by itself grows at this compound face's rates, though it would soon cover the face, so such growth may be false. Growth counts as self-limited at 125 °C in optB88-vdW, though it's unlimited at a lower temperature. Only thresholds tell the two apart, so it may still rise in step with the dose. Near or below the simulated amounts of Si*, DFT's layers rebuild the face or react, so their saturation is unsure, and a real face may go on reacting."}, {"member": "Ni(dmap)2", "note": "None up to 923 K in rev-vdW-DF2, r²SCAN+rVV10, optB88-vdW and RPBE. Any metal from the precursor by itself grows at this compound face's rates, though it would soon cover the face, so such growth may be false. The precursor's carbon has no sink in the model's main runs, so any that stays shuts the face, and limits the growth by assumption. A lack of deposition by the precursor alone, or a window's upper end, is therefore no sign that it's stable. In the other limit, if its carbon can also become graphite with no barrier, which may be too easy, the precursor alone first goes on depositing at 425 °C in rev-vdW-DF2. Only bare C atoms and chains become graphite, so any other fragments can jam the face, and delay that by over 100 K. Near or below the simulated amounts of Si*, DFT's layers rebuild the face or react, so their saturation is unsure, and a real face may go on reacting."}, {"member": "Ni(iPr-amd)2", "note": "None up to 923 K in rev-vdW-DF2, r²SCAN+rVV10, optB88-vdW and RPBE. Any metal from the precursor by itself grows at this compound face's rates, though it would soon cover the face, so such growth may be false. The precursor's carbon has no sink in the model's main runs, so any that stays shuts the face, and limits the growth by assumption. A lack of deposition by the precursor alone, or a window's upper end, is therefore no sign that it's stable. In the other limit, if its carbon can also become graphite with no barrier, which may be too easy, the precursor alone first goes on depositing at 200 °C in rev-vdW-DF2. Only bare C atoms and chains become graphite, so any other fragments can jam the face, and delay that by over 100 K. Growth counts as self-limited at 175 °C in rev-vdW-DF2, but may not be saturated, since at up to 100 K less the deposit rises steeply with a longer dose. In rev-vdW-DF2 at 250 to 300 °C a dose converts or removes nearly all of the main solid in the one layer within reach, so with a deeper reach it might go on. Near or below the simulated amounts of Si*, DFT's layers rebuild the face or react, so their saturation is unsure, and a real face may go on reacting."}, {"member": "Ni(iPr-dad)2", "note": "None up to 923 K in rev-vdW-DF2, r²SCAN+rVV10, optB88-vdW and RPBE. Any metal from the precursor by itself grows at this compound face's rates, though it would soon cover the face, so such growth may be false. At 250 to 275 °C in optB88-vdW the deposit rises in step with the precursor's dose, though the precursor alone deposits almost nothing. That run has only the shared steps, and may crowd the precursor's own O, N or Si differently, so either result may be false. The precursor's carbon has no sink in the model's main runs, so any that stays shuts the face, and limits the growth by assumption. A lack of deposition by the precursor alone, or a window's upper end, is therefore no sign that it's stable. In the other limit, if its carbon can also become graphite with no barrier, which may be too easy, the precursor alone first goes on depositing at 225 °C in rev-vdW-DF2. Only bare C atoms and chains become graphite, so any other fragments can jam the face, and delay that by over 100 K. Growth counts as self-limited at 425 to 650 °C in r²SCAN+rVV10; 225 °C in optB88-vdW, though it's unlimited at a lower temperature. Only thresholds tell the two apart, so it may still rise in step with the dose. At 225 to 250 °C in optB88-vdW the cycles don't settle, but swing, and their mean is given. Such swings need the model's uniform layer, and may not be real. Near or below the simulated amounts of Si*, DFT's layers rebuild the face or react, so their saturation is unsure, and a real face may go on reacting."}, {"member": "Ni(tmeda)Cl2", "note": "None up to 923 K in rev-vdW-DF2, optB88-vdW and RPBE. Perhaps lower in r²SCAN+rVV10. Any metal from the precursor by itself grows at this compound face's rates, though it would soon cover the face, so such growth may be false. The precursor's carbon has no sink in the model's main runs, so any that stays shuts the face, and limits the growth by assumption. A lack of deposition by the precursor alone, or a window's upper end, is therefore no sign that it's stable. In the other limit, if its carbon can also become graphite with no barrier, which may be too easy, the precursor alone first goes on depositing at 350 °C in rev-vdW-DF2. Only bare C atoms and chains become graphite, so any other fragments can jam the face, and delay that by over 100 K. NiCl2 leaves as fast as its vapour pressure in the model allows at 350 to 375 °C in r²SCAN+rVV10. That rate is an upper bound, and the pressure can be several powers of ten off, so any etching, onset or end of growth there is unsure. Each functional takes free Ni(tmeda)Cl2 at its own lowest spin, with 0 unpaired electrons in rev-vdW-DF2, but 2 in r²SCAN+rVV10 and 2 in RPBE. On the face they all began from rev-vdW-DF2's spin, so one that favours another may bind it too weakly, by up to several tenths of an eV. In rev-vdW-DF2 at 50 to 400 °C a dose converts or removes nearly all of the main solid in the one layer within reach, so with a deeper reach it might go on. Near or below the simulated amounts of Si*, DFT's layers rebuild the face or react, so their saturation is unsure, and a real face may go on reacting.", "r²SCAN+rVV10": 323.0}, {"member": "NiCl2", "note": "None up to 923 K in r²SCAN+rVV10 and optB88-vdW. Perhaps lower in rev-vdW-DF2 and RPBE. With shared crowding, none. The cycles already deposit from 323 K in r²SCAN+rVV10 (solid NiCl2), and only the favouring of that solid keeps this from counting. How much of it would form wasn't calculated. For this halide the functionals may err downhill. rev-vdW-DF2's enthalpy of NiCl2(g) → Ni(s) + Cl2(g) at 25 °C is 0.29 eV, 63% under CCSD(T)'s 0.78 (which uses the metal's measured sublimation), and optB88-vdW's is near it. So their growth, above all by the precursor alone, may be false or begin too cold. Any metal from the precursor by itself grows at this compound face's rates, though it would soon cover the face, so such growth may be false. In rev-vdW-DF2 NiCl2's dose is over 10,000 times its vapour pressure at 50 to 275 °C, so it would probably just condense there. The model doesn't let it, so any growth there may be false. Growth counts as self-limited at 450 to 650 °C in RPBE, though it's unlimited at a lower temperature. Only thresholds tell the two apart, so it may still rise in step with the dose. In rev-vdW-DF2 at 75 to 400 °C a dose converts or removes nearly all of the main solid in the one layer within reach, so with a deeper reach it might go on. Near or below the simulated amounts of Si*, DFT's layers rebuild the face or react, so their saturation is unsure, and a real face may go on reacting.", "rev-vdW-DF2": 323.0, "RPBE": 323.0}, {"member": "NiCp(NO)", "note": "None up to 923 K in rev-vdW-DF2, r²SCAN+rVV10, optB88-vdW and RPBE. As the precursor lands, a ligand already lets go of much of its hold on the metal, so its binding includes that, and its first barriers aren't those of the whole molecule. Whether a search finds such a form is partly chance, and can make similar precursors' binding differ by over 2 eV. The precursor's carbon has no sink in the model's main runs, so any that stays shuts the face, and limits the growth by assumption. A lack of deposition by the precursor alone, or a window's upper end, is therefore no sign that it's stable. In the other limit, if its carbon can also become graphite with no barrier, which may be too easy, the precursor alone first goes on depositing at 475 °C in rev-vdW-DF2. Only bare C atoms and chains become graphite, so any other fragments can jam the face, and delay that by over 100 K. Near or below the simulated amounts of Si*, DFT's layers rebuild the face or react, so their saturation is unsure, and a real face may go on reacting."}, {"member": "NiCp2", "note": "None up to 923 K in rev-vdW-DF2, r²SCAN+rVV10, optB88-vdW and RPBE. The precursor's carbon has no sink in the model's main runs, so any that stays shuts the face, and limits the growth by assumption. A lack of deposition by the precursor alone, or a window's upper end, is therefore no sign that it's stable. In the other limit, if its carbon can also become graphite with no barrier, which may be too easy, the precursor alone first goes on depositing at 450 °C in rev-vdW-DF2. Only bare C atoms and chains become graphite, so any other fragments can jam the face, and delay that by over 100 K. Near or below the simulated amounts of Si*, DFT's layers rebuild the face or react, so their saturation is unsure, and a real face may go on reacting."}], "agreement": {"all methods but RPBE": {"on_each_member's_sign": {"agree": 0, "disagree": 0}, "on_each_pair's_order": {"agree": 0, "disagree": 0}}, "all methods": {"on_each_member's_sign": {"agree": 3, "disagree": 0}, "on_each_pair's_order": {"agree": 0, "disagree": 0, "too_close_to_tell": 3}}, "RPBE against rev-vdW-DF2": {"on_each_member's_sign": {"agree": 3, "disagree": 0}, "on_each_pair's_order": {"agree": 0, "disagree": 0, "too_close_to_tell": 3}, "mean_difference": 0.0, "mean_absolute_difference_as_percent_of_the_mean_size": 0.0, "mean_absolute_difference_in_changes_between_members_as_percent_of_their_mean_size": null}}}, {"quantity": "the lowest temperature at which the precursor by itself goes on depositing its metal, or a carbide, nitride, oxide or phosphide of it, in K", "methods_and_checks": ["Our own mean-field simulations of thermal ALD on one face of the film, every 25 °C from 50 to 650 °C, with rate constants from plane-wave DFT: rev-vdW-DF2's structures and vibrations, and each functional's single points. Doses are 10 Pa of the precursor for 2 s and 100 Pa of each co-reactant for 10 s. optB88-vdW is close kin to rev-vdW-DF2, and RPBE has no dispersion, which can give a molecule a false barrier to landing. The model has only the film's own surface and buries free carbon only where a quantity says so, so it can miss the decomposition that ends a real window. It assumes that by-products never return, so that an uphill cycle can run, that a dose of Si or B limits itself, and that just one layer of a compound film can react in a cycle, and mixes freely. It also assumes that H and a co-reactant's own species don't crowd the precursor's, though in DFT's layers they do. Many windows rest on that, so a note gives rev-vdW-DF2's value with shared crowding where it differs. Each cycle has its own list of steps, whose choice can change a carbon-bearing precursor's growth hundreds of times, and decide whether there is any. A full layer can jam, since a step's products need their whole size in it, which can give a false lack of growth. Growth can be very sensitive to those sizes: making one residue 7% smaller cut one cycle's a hundredfold, and giving fragments that differ only in H their own sizes, in place of one, moved some onsets by over 200 K, in several functionals alike. Growth counts as the film's where it's near its composition, the precursor doesn't go on depositing with its residues, and no one foreign solid stays favoured, with over one atom a nm² of its foreign elements on the face, through all the doses (in unlimited growth, the precursor's) of the last cycle, or of most of the last ones where they swing. One usually is after some dose, so a real film may be impure. Growth doesn't count as self-limited where a longer dose of the precursor, or of a co-reactant with Al or Zn, was found to raise the deposit steeply, to several layers. All four functionals put every checked deposition from a halide, a carbonyl or RuO4 too far uphill, by about half of its enthalpy's mean size, so a lack of growth, or etching, may be false even where they agree. This model missed our pass mark against published processes (70% of each outcome right, and temperatures within 50 K, better than guessing their median and 75% in order). So did an earlier version, whose cases guided its changes. It ran at its own doses, on flat faces, and is fitted to no case, but wasn't built blind to any. Growth counted, self-limited or not, at any temperature that the paper tried, unless one foreign solid stayed favoured. The figures are rev-vdW-DF2's. Its new cases are too few for a pass. Of 6 processes that grew the metal, it grew it in 3, but all of those are just old cases with one more dose. In 6 that grew an oxide or a nitride, it grew no metal, but nothing else either. For 7 precursors, its temperatures of decomposition were a mean 219 K from the published ones (42% of the absolute temperature; +162 K with its sign), or 120 K (23%; +40 K) if their carbon can become graphite, against 85 K for guessing their median. Many of the published ones are only upper bounds, and one is disputed. On the old cases, which are no test of the changes, it grew the metal in 19 of the 24 that did (RPBE in 4, and rev-vdW-DF2 in 2 if every adsorbate crowds every other), and wrongly in 3 of the 11 that didn't. It was off by 78 K (16%; +58 K) in 18 lowest reported temperatures of growth, against 47 K for guessing, and by 267 K (50%; +255 K) in 8 of decomposition, or 126 K (24%; +37 K) with graphite, against 86 K. Temperatures outside 50 to 650 °C count as those ends, and without graphite 9 of the 15 precursors didn't decompose below 650 °C. Most of the processes that grew the metal burn the ligands of Ru, Rh or Ir, and none confirms the model's growth from a chloride, or of a silicide or an aluminide. The model also missed our pass mark on published processes for Co, Cu, Ni, Pt, W and four nitrides, with no silicide or aluminide among them. They were listed beforehand, but the model was then changed after runs on closely related cycles, and a few weren't calculated. In rev-vdW-DF2 it grew the metal in 13 of 15 that did (7 if every adsorbate crowds every other, and 4 in RPBE), though two of those were only a Cu precursor's own decomposition. The count stayed at 13 until more of nitrogen's steps were added, which made it 14, but that came after these results had been seen, so the gain is no test. It grew the metal in just 2 of 12 more that had been set aside as poorer tests. It grew a conducting nitride in 2 of 10 that did, and only from 450 °C. Of 28 that gave an oxide, another nitride or nothing, it wrongly grew the conductor in 11 (4 with that crowding), and nothing in 14. With O₂ or O₃ as the only co-reactant, all 12 processes of Co, Cu, Ni and W really gave oxides, but it gave the metal in 7. It was off by a mean 122 K (23% of the absolute temperature; +89 K with its sign) in 11 lowest reported temperatures of growth, most of all on the nitrides, against 79 K for guessing their median. In 11 temperatures of decomposition, many only bounds and none on Cu or Ni, it was off by 264 K (51%; +264 K), or 135 K (26%; +84 K) with graphite, against 66 K. Those figures count as 650 °C the 2 that didn't grow below that, and the 7 that didn't decompose (1 with graphite)."], "members": [{"member": "Ni(CH2CHCH2)2", "note": "With shared crowding, 323 K. Any metal from the precursor by itself grows at this compound face's rates, though it would soon cover the face, so such growth may be false. As the precursor lands, a ligand already lets go of much of its hold on the metal, so its binding includes that, and its first barriers aren't those of the whole molecule. Whether a search finds such a form is partly chance, and can make similar precursors' binding differ by over 2 eV. The precursor's carbon has no sink in the model's main runs, so any that stays shuts the face, and limits the growth by assumption. A lack of deposition by the precursor alone, or a window's upper end, is therefore no sign that it's stable. In the other limit, if its carbon can also become graphite with no barrier, which may be too easy, the precursor alone first goes on depositing at 125 °C in rev-vdW-DF2. Only bare C atoms and chains become graphite, so any other fragments can jam the face, and delay that by over 100 K.", "rev-vdW-DF2": 398.0, "r²SCAN+rVV10": 423.0, "optB88-vdW": 398.0, "RPBE": 373.0}, {"member": "Ni(CH2CHCH2)Cp", "note": "No temperature can be given in rev-vdW-DF2, optB88-vdW and RPBE. With shared crowding, 673 K. Any metal from the precursor by itself grows at this compound face's rates, though it would soon cover the face, so such growth may be false. As the precursor lands, a ligand already lets go of much of its hold on the metal, so its binding includes that, and its first barriers aren't those of the whole molecule. Whether a search finds such a form is partly chance, and can make similar precursors' binding differ by over 2 eV. The precursor's carbon has no sink in the model's main runs, so any that stays shuts the face, and limits the growth by assumption. A lack of deposition by the precursor alone, or a window's upper end, is therefore no sign that it's stable. In the other limit, if its carbon can also become graphite with no barrier, which may be too easy, the precursor alone first goes on depositing at 475 °C in rev-vdW-DF2. Only bare C atoms and chains become graphite, so any other fragments can jam the face, and delay that by over 100 K.", "r²SCAN+rVV10": 873.0}, {"member": "Ni(CO)4", "note": "Perhaps lower in rev-vdW-DF2, r²SCAN+rVV10, optB88-vdW and RPBE. Any metal from the precursor by itself grows at this compound face's rates, though it would soon cover the face, so such growth may be false. The precursor's carbon has no sink in the model's main runs, so any that stays shuts the face, and limits the growth by assumption. A lack of deposition by the precursor alone, or a window's upper end, is therefore no sign that it's stable. In the other limit, if its carbon can also become graphite with no barrier, which may be too easy, the precursor alone first goes on depositing at 50 °C in rev-vdW-DF2. Only bare C atoms and chains become graphite, so any other fragments can jam the face, and delay that by over 100 K.", "rev-vdW-DF2": 323.0, "r²SCAN+rVV10": 323.0, "optB88-vdW": 323.0, "RPBE": 323.0}, {"member": "Ni(EtCp)2", "note": "No temperature can be given in r²SCAN+rVV10 and RPBE. Any metal from the precursor by itself grows at this compound face's rates, though it would soon cover the face, so such growth may be false. At 600 to 625 °C in rev-vdW-DF2 the deposit rises in step with the precursor's dose, though the precursor alone deposits almost nothing. That run has only the shared steps, and may crowd the precursor's own O, N or Si differently, so either result may be false. The precursor's carbon has no sink in the model's main runs, so any that stays shuts the face, and limits the growth by assumption. A lack of deposition by the precursor alone, or a window's upper end, is therefore no sign that it's stable. In the other limit, if its carbon can also become graphite with no barrier, which may be too easy, the precursor alone first goes on depositing at 225 °C in rev-vdW-DF2. Only bare C atoms and chains become graphite, so any other fragments can jam the face, and delay that by over 100 K.", "rev-vdW-DF2": 498.0, "optB88-vdW": 498.0}, {"member": "Ni(Me-amd)2", "note": "Perhaps lower in rev-vdW-DF2, r²SCAN+rVV10, optB88-vdW and RPBE. Any metal from the precursor by itself grows at this compound face's rates, though it would soon cover the face, so such growth may be false. As the precursor lands, a ligand already lets go of much of its hold on the metal, so its binding includes that, and its first barriers aren't those of the whole molecule. Whether a search finds such a form is partly chance, and can make similar precursors' binding differ by over 2 eV. The precursor's carbon has no sink in the model's main runs, so any that stays shuts the face, and limits the growth by assumption. A lack of deposition by the precursor alone, or a window's upper end, is therefore no sign that it's stable. In the other limit, if its carbon can also become graphite with no barrier, which may be too easy, the precursor alone first goes on depositing at 50 °C in rev-vdW-DF2. Only bare C atoms and chains become graphite, so any other fragments can jam the face, and delay that by over 100 K.", "rev-vdW-DF2": 323.0, "r²SCAN+rVV10": 323.0, "optB88-vdW": 323.0, "RPBE": 323.0}, {"member": "Ni(PF3)4", "note": "None up to 923 K in RPBE. Perhaps lower in r²SCAN+rVV10. Any metal from the precursor by itself grows at this compound face's rates, though it would soon cover the face, so such growth may be false.", "rev-vdW-DF2": 348.0, "r²SCAN+rVV10": 323.0, "optB88-vdW": 348.0}, {"member": "Ni(dmap)2", "note": "No temperature can be given in RPBE. With shared crowding, 323 K. Any metal from the precursor by itself grows at this compound face's rates, though it would soon cover the face, so such growth may be false. The precursor's carbon has no sink in the model's main runs, so any that stays shuts the face, and limits the growth by assumption. A lack of deposition by the precursor alone, or a window's upper end, is therefore no sign that it's stable. In the other limit, if its carbon can also become graphite with no barrier, which may be too easy, the precursor alone first goes on depositing at 425 °C in rev-vdW-DF2. Only bare C atoms and chains become graphite, so any other fragments can jam the face, and delay that by over 100 K.", "rev-vdW-DF2": 698.0, "r²SCAN+rVV10": 748.0, "optB88-vdW": 723.0}, {"member": "Ni(iPr-amd)2", "note": "No temperature can be given in RPBE. Perhaps lower in optB88-vdW. With shared crowding, 323 K. Any metal from the precursor by itself grows at this compound face's rates, though it would soon cover the face, so such growth may be false. The precursor's carbon has no sink in the model's main runs, so any that stays shuts the face, and limits the growth by assumption. A lack of deposition by the precursor alone, or a window's upper end, is therefore no sign that it's stable. In the other limit, if its carbon can also become graphite with no barrier, which may be too easy, the precursor alone first goes on depositing at 200 °C in rev-vdW-DF2. Only bare C atoms and chains become graphite, so any other fragments can jam the face, and delay that by over 100 K.", "rev-vdW-DF2": 473.0, "r²SCAN+rVV10": 548.0, "optB88-vdW": 323.0}, {"member": "Ni(iPr-dad)2", "note": "No temperature can be given in RPBE. With shared crowding, 523 K. Any metal from the precursor by itself grows at this compound face's rates, though it would soon cover the face, so such growth may be false. At 250 to 275 °C in optB88-vdW the deposit rises in step with the precursor's dose, though the precursor alone deposits almost nothing. That run has only the shared steps, and may crowd the precursor's own O, N or Si differently, so either result may be false. The precursor's carbon has no sink in the model's main runs, so any that stays shuts the face, and limits the growth by assumption. A lack of deposition by the precursor alone, or a window's upper end, is therefore no sign that it's stable. In the other limit, if its carbon can also become graphite with no barrier, which may be too easy, the precursor alone first goes on depositing at 225 °C in rev-vdW-DF2. Only bare C atoms and chains become graphite, so any other fragments can jam the face, and delay that by over 100 K.", "rev-vdW-DF2": 498.0, "r²SCAN+rVV10": 548.0, "optB88-vdW": 473.0}, {"member": "Ni(tmeda)Cl2", "note": "With shared crowding, 673 K. Any metal from the precursor by itself grows at this compound face's rates, though it would soon cover the face, so such growth may be false. The precursor's carbon has no sink in the model's main runs, so any that stays shuts the face, and limits the growth by assumption. A lack of deposition by the precursor alone, or a window's upper end, is therefore no sign that it's stable. In the other limit, if its carbon can also become graphite with no barrier, which may be too easy, the precursor alone first goes on depositing at 350 °C in rev-vdW-DF2. Only bare C atoms and chains become graphite, so any other fragments can jam the face, and delay that by over 100 K. NiCl2 leaves as fast as its vapour pressure in the model allows at 350 to 375 °C in r²SCAN+rVV10. That rate is an upper bound, and the pressure can be several powers of ten off, so any etching, onset or end of growth there is unsure. Each functional takes free Ni(tmeda)Cl2 at its own lowest spin, with 0 unpaired electrons in rev-vdW-DF2, but 2 in r²SCAN+rVV10 and 2 in RPBE. On the face they all began from rev-vdW-DF2's spin, so one that favours another may bind it too weakly, by up to several tenths of an eV.", "rev-vdW-DF2": 623.0, "r²SCAN+rVV10": 723.0, "optB88-vdW": 673.0, "RPBE": 848.0}, {"member": "NiCl2", "note": "For this halide the functionals may err downhill. rev-vdW-DF2's enthalpy of NiCl2(g) → Ni(s) + Cl2(g) at 25 °C is 0.29 eV, 63% under CCSD(T)'s 0.78 (which uses the metal's measured sublimation), and optB88-vdW's is near it. So their growth, above all by the precursor alone, may be false or begin too cold. Any metal from the precursor by itself grows at this compound face's rates, though it would soon cover the face, so such growth may be false. In rev-vdW-DF2 NiCl2's dose is over 10,000 times its vapour pressure at 50 to 275 °C, so it would probably just condense there. The model doesn't let it, so any growth there may be false.", "rev-vdW-DF2": 448.0, "r²SCAN+rVV10": 923.0, "optB88-vdW": 498.0, "RPBE": 898.0}, {"member": "NiCp(NO)", "note": "No temperature can be given in rev-vdW-DF2, r²SCAN+rVV10, optB88-vdW and RPBE. With shared crowding, 798 K. As the precursor lands, a ligand already lets go of much of its hold on the metal, so its binding includes that, and its first barriers aren't those of the whole molecule. Whether a search finds such a form is partly chance, and can make similar precursors' binding differ by over 2 eV. The precursor's carbon has no sink in the model's main runs, so any that stays shuts the face, and limits the growth by assumption. A lack of deposition by the precursor alone, or a window's upper end, is therefore no sign that it's stable. In the other limit, if its carbon can also become graphite with no barrier, which may be too easy, the precursor alone first goes on depositing at 475 °C in rev-vdW-DF2. Only bare C atoms and chains become graphite, so any other fragments can jam the face, and delay that by over 100 K."}, {"member": "NiCp2", "note": "No temperature can be given in rev-vdW-DF2, r²SCAN+rVV10, optB88-vdW and RPBE. With shared crowding, 798 K. The precursor's carbon has no sink in the model's main runs, so any that stays shuts the face, and limits the growth by assumption. A lack of deposition by the precursor alone, or a window's upper end, is therefore no sign that it's stable. In the other limit, if its carbon can also become graphite with no barrier, which may be too easy, the precursor alone first goes on depositing at 450 °C in rev-vdW-DF2. Only bare C atoms and chains become graphite, so any other fragments can jam the face, and delay that by over 100 K."}], "agreement": {"all methods but RPBE": {"on_each_member's_sign": {"agree": 10, "disagree": 0}, "on_each_pair's_order": {"agree": 29, "disagree": 4, "too_close_to_tell": 12}}, "all methods": {"on_each_member's_sign": {"agree": 10, "disagree": 0}, "on_each_pair's_order": {"agree": 29, "disagree": 4, "too_close_to_tell": 12}}, "r²SCAN+rVV10 against rev-vdW-DF2": {"on_each_member's_sign": {"agree": 9, "disagree": 0}, "on_each_pair's_order": {"agree": 27, "disagree": 3, "too_close_to_tell": 6}, "mean_difference": 83.3, "mean_absolute_difference_as_percent_of_the_mean_size": 19.4, "mean_absolute_difference_in_changes_between_members_as_percent_of_their_mean_size": 89.2}, "optB88-vdW against rev-vdW-DF2": {"on_each_member's_sign": {"agree": 10, "disagree": 0}, "on_each_pair's_order": {"agree": 32, "disagree": 1, "too_close_to_tell": 12}, "mean_difference": -5.0, "mean_absolute_difference_as_percent_of_the_mean_size": 6.5, "mean_absolute_difference_in_changes_between_members_as_percent_of_their_mean_size": 37.4}, "RPBE against rev-vdW-DF2": {"on_each_member's_sign": {"agree": 5, "disagree": 0}, "on_each_pair's_order": {"agree": 8, "disagree": 1, "too_close_to_tell": 1}, "mean_difference": 130.0, "mean_absolute_difference_as_percent_of_the_mean_size": 33.1, "mean_absolute_difference_in_changes_between_members_as_percent_of_their_mean_size": 162.1}}}, {"quantity": "the lowest temperature at which one dose of the precursor by itself leaves a C atom a nm² in broken ligands, in K", "methods_and_checks": ["Our own mean-field simulations of thermal ALD on one face of the film, every 25 °C from 50 to 650 °C, with rate constants from plane-wave DFT: rev-vdW-DF2's structures and vibrations, and each functional's single points. Doses are 10 Pa of the precursor for 2 s and 100 Pa of each co-reactant for 10 s. optB88-vdW is close kin to rev-vdW-DF2, and RPBE has no dispersion, which can give a molecule a false barrier to landing. The model has only the film's own surface and buries free carbon only where a quantity says so, so it can miss the decomposition that ends a real window. It assumes that by-products never return, so that an uphill cycle can run, that a dose of Si or B limits itself, and that just one layer of a compound film can react in a cycle, and mixes freely. It also assumes that H and a co-reactant's own species don't crowd the precursor's, though in DFT's layers they do. Many windows rest on that, so a note gives rev-vdW-DF2's value with shared crowding where it differs. Each cycle has its own list of steps, whose choice can change a carbon-bearing precursor's growth hundreds of times, and decide whether there is any. A full layer can jam, since a step's products need their whole size in it, which can give a false lack of growth. Growth can be very sensitive to those sizes: making one residue 7% smaller cut one cycle's a hundredfold, and giving fragments that differ only in H their own sizes, in place of one, moved some onsets by over 200 K, in several functionals alike. Growth counts as the film's where it's near its composition, the precursor doesn't go on depositing with its residues, and no one foreign solid stays favoured, with over one atom a nm² of its foreign elements on the face, through all the doses (in unlimited growth, the precursor's) of the last cycle, or of most of the last ones where they swing. One usually is after some dose, so a real film may be impure. Growth doesn't count as self-limited where a longer dose of the precursor, or of a co-reactant with Al or Zn, was found to raise the deposit steeply, to several layers. All four functionals put every checked deposition from a halide, a carbonyl or RuO4 too far uphill, by about half of its enthalpy's mean size, so a lack of growth, or etching, may be false even where they agree. This model missed our pass mark against published processes (70% of each outcome right, and temperatures within 50 K, better than guessing their median and 75% in order). So did an earlier version, whose cases guided its changes. It ran at its own doses, on flat faces, and is fitted to no case, but wasn't built blind to any. Growth counted, self-limited or not, at any temperature that the paper tried, unless one foreign solid stayed favoured. The figures are rev-vdW-DF2's. Its new cases are too few for a pass. Of 6 processes that grew the metal, it grew it in 3, but all of those are just old cases with one more dose. In 6 that grew an oxide or a nitride, it grew no metal, but nothing else either. For 7 precursors, its temperatures of decomposition were a mean 219 K from the published ones (42% of the absolute temperature; +162 K with its sign), or 120 K (23%; +40 K) if their carbon can become graphite, against 85 K for guessing their median. Many of the published ones are only upper bounds, and one is disputed. On the old cases, which are no test of the changes, it grew the metal in 19 of the 24 that did (RPBE in 4, and rev-vdW-DF2 in 2 if every adsorbate crowds every other), and wrongly in 3 of the 11 that didn't. It was off by 78 K (16%; +58 K) in 18 lowest reported temperatures of growth, against 47 K for guessing, and by 267 K (50%; +255 K) in 8 of decomposition, or 126 K (24%; +37 K) with graphite, against 86 K. Temperatures outside 50 to 650 °C count as those ends, and without graphite 9 of the 15 precursors didn't decompose below 650 °C. Most of the processes that grew the metal burn the ligands of Ru, Rh or Ir, and none confirms the model's growth from a chloride, or of a silicide or an aluminide. The model also missed our pass mark on published processes for Co, Cu, Ni, Pt, W and four nitrides, with no silicide or aluminide among them. They were listed beforehand, but the model was then changed after runs on closely related cycles, and a few weren't calculated. In rev-vdW-DF2 it grew the metal in 13 of 15 that did (7 if every adsorbate crowds every other, and 4 in RPBE), though two of those were only a Cu precursor's own decomposition. The count stayed at 13 until more of nitrogen's steps were added, which made it 14, but that came after these results had been seen, so the gain is no test. It grew the metal in just 2 of 12 more that had been set aside as poorer tests. It grew a conducting nitride in 2 of 10 that did, and only from 450 °C. Of 28 that gave an oxide, another nitride or nothing, it wrongly grew the conductor in 11 (4 with that crowding), and nothing in 14. With O₂ or O₃ as the only co-reactant, all 12 processes of Co, Cu, Ni and W really gave oxides, but it gave the metal in 7. It was off by a mean 122 K (23% of the absolute temperature; +89 K with its sign) in 11 lowest reported temperatures of growth, most of all on the nitrides, against 79 K for guessing their median. In 11 temperatures of decomposition, many only bounds and none on Cu or Ni, it was off by 264 K (51%; +264 K), or 135 K (26%; +84 K) with graphite, against 66 K. Those figures count as 650 °C the 2 that didn't grow below that, and the 7 that didn't decompose (1 with graphite)."], "members": [{"member": "Ni(CH2CHCH2)2", "note": "Perhaps lower in rev-vdW-DF2, r²SCAN+rVV10, optB88-vdW and RPBE. Any metal from the precursor by itself grows at this compound face's rates, though it would soon cover the face, so such growth may be false. As the precursor lands, a ligand already lets go of much of its hold on the metal, so its binding includes that, and its first barriers aren't those of the whole molecule. Whether a search finds such a form is partly chance, and can make similar precursors' binding differ by over 2 eV. The precursor's carbon has no sink in the model's main runs, so any that stays shuts the face, and limits the growth by assumption. A lack of deposition by the precursor alone, or a window's upper end, is therefore no sign that it's stable. In the other limit, if its carbon can also become graphite with no barrier, which may be too easy, the precursor alone first goes on depositing at 125 °C in rev-vdW-DF2. Only bare C atoms and chains become graphite, so any other fragments can jam the face, and delay that by over 100 K.", "rev-vdW-DF2": 323.0, "r²SCAN+rVV10": 323.0, "optB88-vdW": 323.0, "RPBE": 323.0}, {"member": "Ni(CH2CHCH2)Cp", "note": "Perhaps lower in rev-vdW-DF2, r²SCAN+rVV10, optB88-vdW and RPBE. Any metal from the precursor by itself grows at this compound face's rates, though it would soon cover the face, so such growth may be false. As the precursor lands, a ligand already lets go of much of its hold on the metal, so its binding includes that, and its first barriers aren't those of the whole molecule. Whether a search finds such a form is partly chance, and can make similar precursors' binding differ by over 2 eV. The precursor's carbon has no sink in the model's main runs, so any that stays shuts the face, and limits the growth by assumption. A lack of deposition by the precursor alone, or a window's upper end, is therefore no sign that it's stable. In the other limit, if its carbon can also become graphite with no barrier, which may be too easy, the precursor alone first goes on depositing at 475 °C in rev-vdW-DF2. Only bare C atoms and chains become graphite, so any other fragments can jam the face, and delay that by over 100 K.", "rev-vdW-DF2": 323.0, "r²SCAN+rVV10": 323.0, "optB88-vdW": 323.0, "RPBE": 323.0}, {"member": "Ni(CO)4", "note": "None up to 923 K in rev-vdW-DF2, r²SCAN+rVV10, optB88-vdW and RPBE. Any metal from the precursor by itself grows at this compound face's rates, though it would soon cover the face, so such growth may be false. The precursor's carbon has no sink in the model's main runs, so any that stays shuts the face, and limits the growth by assumption. A lack of deposition by the precursor alone, or a window's upper end, is therefore no sign that it's stable. In the other limit, if its carbon can also become graphite with no barrier, which may be too easy, the precursor alone first goes on depositing at 50 °C in rev-vdW-DF2. Only bare C atoms and chains become graphite, so any other fragments can jam the face, and delay that by over 100 K."}, {"member": "Ni(EtCp)2", "note": "None up to 923 K in RPBE. Perhaps lower in rev-vdW-DF2, r²SCAN+rVV10 and optB88-vdW. Any metal from the precursor by itself grows at this compound face's rates, though it would soon cover the face, so such growth may be false. At 600 to 625 °C in rev-vdW-DF2 the deposit rises in step with the precursor's dose, though the precursor alone deposits almost nothing. That run has only the shared steps, and may crowd the precursor's own O, N or Si differently, so either result may be false. The precursor's carbon has no sink in the model's main runs, so any that stays shuts the face, and limits the growth by assumption. A lack of deposition by the precursor alone, or a window's upper end, is therefore no sign that it's stable. In the other limit, if its carbon can also become graphite with no barrier, which may be too easy, the precursor alone first goes on depositing at 225 °C in rev-vdW-DF2. Only bare C atoms and chains become graphite, so any other fragments can jam the face, and delay that by over 100 K.", "rev-vdW-DF2": 323.0, "r²SCAN+rVV10": 323.0, "optB88-vdW": 323.0}, {"member": "Ni(Me-amd)2", "note": "Perhaps lower in rev-vdW-DF2, r²SCAN+rVV10, optB88-vdW and RPBE. Any metal from the precursor by itself grows at this compound face's rates, though it would soon cover the face, so such growth may be false. As the precursor lands, a ligand already lets go of much of its hold on the metal, so its binding includes that, and its first barriers aren't those of the whole molecule. Whether a search finds such a form is partly chance, and can make similar precursors' binding differ by over 2 eV. The precursor's carbon has no sink in the model's main runs, so any that stays shuts the face, and limits the growth by assumption. A lack of deposition by the precursor alone, or a window's upper end, is therefore no sign that it's stable. In the other limit, if its carbon can also become graphite with no barrier, which may be too easy, the precursor alone first goes on depositing at 50 °C in rev-vdW-DF2. Only bare C atoms and chains become graphite, so any other fragments can jam the face, and delay that by over 100 K.", "rev-vdW-DF2": 323.0, "r²SCAN+rVV10": 323.0, "optB88-vdW": 323.0, "RPBE": 323.0}, {"member": "Ni(dmap)2", "note": "None up to 923 K in RPBE. Perhaps lower in rev-vdW-DF2, r²SCAN+rVV10 and optB88-vdW. With shared crowding, 373 K. Any metal from the precursor by itself grows at this compound face's rates, though it would soon cover the face, so such growth may be false. The precursor's carbon has no sink in the model's main runs, so any that stays shuts the face, and limits the growth by assumption. A lack of deposition by the precursor alone, or a window's upper end, is therefore no sign that it's stable. In the other limit, if its carbon can also become graphite with no barrier, which may be too easy, the precursor alone first goes on depositing at 425 °C in rev-vdW-DF2. Only bare C atoms and chains become graphite, so any other fragments can jam the face, and delay that by over 100 K.", "rev-vdW-DF2": 323.0, "r²SCAN+rVV10": 323.0, "optB88-vdW": 323.0}, {"member": "Ni(iPr-amd)2", "note": "None up to 923 K in RPBE. Perhaps lower in rev-vdW-DF2, r²SCAN+rVV10 and optB88-vdW. Any metal from the precursor by itself grows at this compound face's rates, though it would soon cover the face, so such growth may be false. The precursor's carbon has no sink in the model's main runs, so any that stays shuts the face, and limits the growth by assumption. A lack of deposition by the precursor alone, or a window's upper end, is therefore no sign that it's stable. In the other limit, if its carbon can also become graphite with no barrier, which may be too easy, the precursor alone first goes on depositing at 200 °C in rev-vdW-DF2. Only bare C atoms and chains become graphite, so any other fragments can jam the face, and delay that by over 100 K.", "rev-vdW-DF2": 323.0, "r²SCAN+rVV10": 323.0, "optB88-vdW": 323.0}, {"member": "Ni(iPr-dad)2", "note": "None up to 923 K in RPBE. Perhaps lower in rev-vdW-DF2. Any metal from the precursor by itself grows at this compound face's rates, though it would soon cover the face, so such growth may be false. At 250 to 275 °C in optB88-vdW the deposit rises in step with the precursor's dose, though the precursor alone deposits almost nothing. That run has only the shared steps, and may crowd the precursor's own O, N or Si differently, so either result may be false. The precursor's carbon has no sink in the model's main runs, so any that stays shuts the face, and limits the growth by assumption. A lack of deposition by the precursor alone, or a window's upper end, is therefore no sign that it's stable. In the other limit, if its carbon can also become graphite with no barrier, which may be too easy, the precursor alone first goes on depositing at 225 °C in rev-vdW-DF2. Only bare C atoms and chains become graphite, so any other fragments can jam the face, and delay that by over 100 K.", "rev-vdW-DF2": 323.0, "r²SCAN+rVV10": 348.0, "optB88-vdW": 348.0}, {"member": "Ni(tmeda)Cl2", "note": "None up to 923 K in RPBE. With shared crowding, 698 K. Any metal from the precursor by itself grows at this compound face's rates, though it would soon cover the face, so such growth may be false. The precursor's carbon has no sink in the model's main runs, so any that stays shuts the face, and limits the growth by assumption. A lack of deposition by the precursor alone, or a window's upper end, is therefore no sign that it's stable. In the other limit, if its carbon can also become graphite with no barrier, which may be too easy, the precursor alone first goes on depositing at 350 °C in rev-vdW-DF2. Only bare C atoms and chains become graphite, so any other fragments can jam the face, and delay that by over 100 K. NiCl2 leaves as fast as its vapour pressure in the model allows at 350 to 375 °C in r²SCAN+rVV10. That rate is an upper bound, and the pressure can be several powers of ten off, so any etching, onset or end of growth there is unsure. Each functional takes free Ni(tmeda)Cl2 at its own lowest spin, with 0 unpaired electrons in rev-vdW-DF2, but 2 in r²SCAN+rVV10 and 2 in RPBE. On the face they all began from rev-vdW-DF2's spin, so one that favours another may bind it too weakly, by up to several tenths of an eV.", "rev-vdW-DF2": 598.0, "r²SCAN+rVV10": 598.0, "optB88-vdW": 648.0}, {"member": "NiCp(NO)", "note": "With shared crowding, 473 K. As the precursor lands, a ligand already lets go of much of its hold on the metal, so its binding includes that, and its first barriers aren't those of the whole molecule. Whether a search finds such a form is partly chance, and can make similar precursors' binding differ by over 2 eV. The precursor's carbon has no sink in the model's main runs, so any that stays shuts the face, and limits the growth by assumption. A lack of deposition by the precursor alone, or a window's upper end, is therefore no sign that it's stable. In the other limit, if its carbon can also become graphite with no barrier, which may be too easy, the precursor alone first goes on depositing at 475 °C in rev-vdW-DF2. Only bare C atoms and chains become graphite, so any other fragments can jam the face, and delay that by over 100 K.", "rev-vdW-DF2": 398.0, "r²SCAN+rVV10": 423.0, "optB88-vdW": 373.0, "RPBE": 373.0}, {"member": "NiCp2", "note": "None up to 923 K in RPBE. Perhaps lower in rev-vdW-DF2, r²SCAN+rVV10 and optB88-vdW. With shared crowding, 373 K. The precursor's carbon has no sink in the model's main runs, so any that stays shuts the face, and limits the growth by assumption. A lack of deposition by the precursor alone, or a window's upper end, is therefore no sign that it's stable. In the other limit, if its carbon can also become graphite with no barrier, which may be too easy, the precursor alone first goes on depositing at 450 °C in rev-vdW-DF2. Only bare C atoms and chains become graphite, so any other fragments can jam the face, and delay that by over 100 K.", "rev-vdW-DF2": 323.0, "r²SCAN+rVV10": 323.0, "optB88-vdW": 323.0}], "agreement": {"all methods but RPBE": {"on_each_member's_sign": {"agree": 10, "disagree": 0}, "on_each_pair's_order": {"agree": 16, "disagree": 0, "too_close_to_tell": 29}}, "all methods": {"on_each_member's_sign": {"agree": 10, "disagree": 0}, "on_each_pair's_order": {"agree": 16, "disagree": 0, "too_close_to_tell": 29}}, "r²SCAN+rVV10 against rev-vdW-DF2": {"on_each_member's_sign": {"agree": 10, "disagree": 0}, "on_each_pair's_order": {"agree": 17, "disagree": 0, "too_close_to_tell": 28}, "mean_difference": 5.0, "mean_absolute_difference_as_percent_of_the_mean_size": 1.4, "mean_absolute_difference_in_changes_between_members_as_percent_of_their_mean_size": 13.3}, "optB88-vdW against rev-vdW-DF2": {"on_each_member's_sign": {"agree": 10, "disagree": 0}, "on_each_pair's_order": {"agree": 16, "disagree": 0, "too_close_to_tell": 29}, "mean_difference": 5.0, "mean_absolute_difference_as_percent_of_the_mean_size": 2.8, "mean_absolute_difference_in_changes_between_members_as_percent_of_their_mean_size": 28.3}, "RPBE against rev-vdW-DF2": {"on_each_member's_sign": {"agree": 4, "disagree": 0}, "on_each_pair's_order": {"agree": 3, "disagree": 0, "too_close_to_tell": 3}, "mean_difference": -6.25, "mean_absolute_difference_as_percent_of_the_mean_size": 1.8, "mean_absolute_difference_in_changes_between_members_as_percent_of_their_mean_size": 33.3}}}, {"quantity": "the lowest temperature at which the precursor by itself goes on depositing if its carbon can also become graphite with no barrier, in K", "methods_and_checks": ["Our own mean-field simulations of thermal ALD on one face of the film, every 25 °C from 50 to 650 °C, with rate constants from plane-wave DFT: rev-vdW-DF2's structures and vibrations, and each functional's single points. Doses are 10 Pa of the precursor for 2 s and 100 Pa of each co-reactant for 10 s. optB88-vdW is close kin to rev-vdW-DF2, and RPBE has no dispersion, which can give a molecule a false barrier to landing. The model has only the film's own surface and buries free carbon only where a quantity says so, so it can miss the decomposition that ends a real window. It assumes that by-products never return, so that an uphill cycle can run, that a dose of Si or B limits itself, and that just one layer of a compound film can react in a cycle, and mixes freely. It also assumes that H and a co-reactant's own species don't crowd the precursor's, though in DFT's layers they do. Many windows rest on that, so a note gives rev-vdW-DF2's value with shared crowding where it differs. Each cycle has its own list of steps, whose choice can change a carbon-bearing precursor's growth hundreds of times, and decide whether there is any. A full layer can jam, since a step's products need their whole size in it, which can give a false lack of growth. Growth can be very sensitive to those sizes: making one residue 7% smaller cut one cycle's a hundredfold, and giving fragments that differ only in H their own sizes, in place of one, moved some onsets by over 200 K, in several functionals alike. Growth counts as the film's where it's near its composition, the precursor doesn't go on depositing with its residues, and no one foreign solid stays favoured, with over one atom a nm² of its foreign elements on the face, through all the doses (in unlimited growth, the precursor's) of the last cycle, or of most of the last ones where they swing. One usually is after some dose, so a real film may be impure. Growth doesn't count as self-limited where a longer dose of the precursor, or of a co-reactant with Al or Zn, was found to raise the deposit steeply, to several layers. All four functionals put every checked deposition from a halide, a carbonyl or RuO4 too far uphill, by about half of its enthalpy's mean size, so a lack of growth, or etching, may be false even where they agree. This model missed our pass mark against published processes (70% of each outcome right, and temperatures within 50 K, better than guessing their median and 75% in order). So did an earlier version, whose cases guided its changes. It ran at its own doses, on flat faces, and is fitted to no case, but wasn't built blind to any. Growth counted, self-limited or not, at any temperature that the paper tried, unless one foreign solid stayed favoured. The figures are rev-vdW-DF2's. Its new cases are too few for a pass. Of 6 processes that grew the metal, it grew it in 3, but all of those are just old cases with one more dose. In 6 that grew an oxide or a nitride, it grew no metal, but nothing else either. For 7 precursors, its temperatures of decomposition were a mean 219 K from the published ones (42% of the absolute temperature; +162 K with its sign), or 120 K (23%; +40 K) if their carbon can become graphite, against 85 K for guessing their median. Many of the published ones are only upper bounds, and one is disputed. On the old cases, which are no test of the changes, it grew the metal in 19 of the 24 that did (RPBE in 4, and rev-vdW-DF2 in 2 if every adsorbate crowds every other), and wrongly in 3 of the 11 that didn't. It was off by 78 K (16%; +58 K) in 18 lowest reported temperatures of growth, against 47 K for guessing, and by 267 K (50%; +255 K) in 8 of decomposition, or 126 K (24%; +37 K) with graphite, against 86 K. Temperatures outside 50 to 650 °C count as those ends, and without graphite 9 of the 15 precursors didn't decompose below 650 °C. Most of the processes that grew the metal burn the ligands of Ru, Rh or Ir, and none confirms the model's growth from a chloride, or of a silicide or an aluminide. The model also missed our pass mark on published processes for Co, Cu, Ni, Pt, W and four nitrides, with no silicide or aluminide among them. They were listed beforehand, but the model was then changed after runs on closely related cycles, and a few weren't calculated. In rev-vdW-DF2 it grew the metal in 13 of 15 that did (7 if every adsorbate crowds every other, and 4 in RPBE), though two of those were only a Cu precursor's own decomposition. The count stayed at 13 until more of nitrogen's steps were added, which made it 14, but that came after these results had been seen, so the gain is no test. It grew the metal in just 2 of 12 more that had been set aside as poorer tests. It grew a conducting nitride in 2 of 10 that did, and only from 450 °C. Of 28 that gave an oxide, another nitride or nothing, it wrongly grew the conductor in 11 (4 with that crowding), and nothing in 14. With O₂ or O₃ as the only co-reactant, all 12 processes of Co, Cu, Ni and W really gave oxides, but it gave the metal in 7. It was off by a mean 122 K (23% of the absolute temperature; +89 K with its sign) in 11 lowest reported temperatures of growth, most of all on the nitrides, against 79 K for guessing their median. In 11 temperatures of decomposition, many only bounds and none on Cu or Ni, it was off by 264 K (51%; +264 K), or 135 K (26%; +84 K) with graphite, against 66 K. Those figures count as 650 °C the 2 that didn't grow below that, and the 7 that didn't decompose (1 with graphite)."], "members": [{"member": "Ni(CH2CHCH2)2", "note": "With shared crowding, 323 K. Any metal from the precursor by itself grows at this compound face's rates, though it would soon cover the face, so such growth may be false. As the precursor lands, a ligand already lets go of much of its hold on the metal, so its binding includes that, and its first barriers aren't those of the whole molecule. Whether a search finds such a form is partly chance, and can make similar precursors' binding differ by over 2 eV. The precursor's carbon has no sink in the model's main runs, so any that stays shuts the face, and limits the growth by assumption. A lack of deposition by the precursor alone, or a window's upper end, is therefore no sign that it's stable. In the other limit, if its carbon can also become graphite with no barrier, which may be too easy, the precursor alone first goes on depositing at 125 °C in rev-vdW-DF2. Only bare C atoms and chains become graphite, so any other fragments can jam the face, and delay that by over 100 K.", "rev-vdW-DF2": 398.0, "r²SCAN+rVV10": 423.0, "optB88-vdW": 398.0, "RPBE": 373.0}, {"member": "Ni(CH2CHCH2)Cp", "note": "With shared crowding, 673 K. Any metal from the precursor by itself grows at this compound face's rates, though it would soon cover the face, so such growth may be false. As the precursor lands, a ligand already lets go of much of its hold on the metal, so its binding includes that, and its first barriers aren't those of the whole molecule. Whether a search finds such a form is partly chance, and can make similar precursors' binding differ by over 2 eV. The precursor's carbon has no sink in the model's main runs, so any that stays shuts the face, and limits the growth by assumption. A lack of deposition by the precursor alone, or a window's upper end, is therefore no sign that it's stable. In the other limit, if its carbon can also become graphite with no barrier, which may be too easy, the precursor alone first goes on depositing at 475 °C in rev-vdW-DF2. Only bare C atoms and chains become graphite, so any other fragments can jam the face, and delay that by over 100 K.", "rev-vdW-DF2": 748.0, "r²SCAN+rVV10": 773.0, "optB88-vdW": 748.0, "RPBE": 748.0}, {"member": "Ni(CO)4", "note": "Perhaps lower in rev-vdW-DF2, r²SCAN+rVV10, optB88-vdW and RPBE. Any metal from the precursor by itself grows at this compound face's rates, though it would soon cover the face, so such growth may be false. The precursor's carbon has no sink in the model's main runs, so any that stays shuts the face, and limits the growth by assumption. A lack of deposition by the precursor alone, or a window's upper end, is therefore no sign that it's stable. In the other limit, if its carbon can also become graphite with no barrier, which may be too easy, the precursor alone first goes on depositing at 50 °C in rev-vdW-DF2. Only bare C atoms and chains become graphite, so any other fragments can jam the face, and delay that by over 100 K.", "rev-vdW-DF2": 323.0, "r²SCAN+rVV10": 323.0, "optB88-vdW": 323.0, "RPBE": 323.0}, {"member": "Ni(EtCp)2", "note": "No temperature can be given in RPBE. Any metal from the precursor by itself grows at this compound face's rates, though it would soon cover the face, so such growth may be false. At 600 to 625 °C in rev-vdW-DF2 the deposit rises in step with the precursor's dose, though the precursor alone deposits almost nothing. That run has only the shared steps, and may crowd the precursor's own O, N or Si differently, so either result may be false. The precursor's carbon has no sink in the model's main runs, so any that stays shuts the face, and limits the growth by assumption. A lack of deposition by the precursor alone, or a window's upper end, is therefore no sign that it's stable. In the other limit, if its carbon can also become graphite with no barrier, which may be too easy, the precursor alone first goes on depositing at 225 °C in rev-vdW-DF2. Only bare C atoms and chains become graphite, so any other fragments can jam the face, and delay that by over 100 K.", "rev-vdW-DF2": 498.0, "r²SCAN+rVV10": 748.0, "optB88-vdW": 498.0}, {"member": "Ni(Me-amd)2", "note": "Perhaps lower in rev-vdW-DF2, r²SCAN+rVV10, optB88-vdW and RPBE. Any metal from the precursor by itself grows at this compound face's rates, though it would soon cover the face, so such growth may be false. As the precursor lands, a ligand already lets go of much of its hold on the metal, so its binding includes that, and its first barriers aren't those of the whole molecule. Whether a search finds such a form is partly chance, and can make similar precursors' binding differ by over 2 eV. The precursor's carbon has no sink in the model's main runs, so any that stays shuts the face, and limits the growth by assumption. A lack of deposition by the precursor alone, or a window's upper end, is therefore no sign that it's stable. In the other limit, if its carbon can also become graphite with no barrier, which may be too easy, the precursor alone first goes on depositing at 50 °C in rev-vdW-DF2. Only bare C atoms and chains become graphite, so any other fragments can jam the face, and delay that by over 100 K.", "rev-vdW-DF2": 323.0, "r²SCAN+rVV10": 323.0, "optB88-vdW": 323.0, "RPBE": 323.0}, {"member": "Ni(dmap)2", "note": "With shared crowding, 323 K. Any metal from the precursor by itself grows at this compound face's rates, though it would soon cover the face, so such growth may be false. The precursor's carbon has no sink in the model's main runs, so any that stays shuts the face, and limits the growth by assumption. A lack of deposition by the precursor alone, or a window's upper end, is therefore no sign that it's stable. In the other limit, if its carbon can also become graphite with no barrier, which may be too easy, the precursor alone first goes on depositing at 425 °C in rev-vdW-DF2. Only bare C atoms and chains become graphite, so any other fragments can jam the face, and delay that by over 100 K.", "rev-vdW-DF2": 698.0, "r²SCAN+rVV10": 748.0, "optB88-vdW": 698.0, "RPBE": 923.0}, {"member": "Ni(iPr-amd)2", "note": "No temperature can be given in RPBE. Perhaps lower in optB88-vdW. With shared crowding, 323 K. Any metal from the precursor by itself grows at this compound face's rates, though it would soon cover the face, so such growth may be false. The precursor's carbon has no sink in the model's main runs, so any that stays shuts the face, and limits the growth by assumption. A lack of deposition by the precursor alone, or a window's upper end, is therefore no sign that it's stable. In the other limit, if its carbon can also become graphite with no barrier, which may be too easy, the precursor alone first goes on depositing at 200 °C in rev-vdW-DF2. Only bare C atoms and chains become graphite, so any other fragments can jam the face, and delay that by over 100 K.", "rev-vdW-DF2": 473.0, "r²SCAN+rVV10": 548.0, "optB88-vdW": 323.0}, {"member": "Ni(iPr-dad)2", "note": "No temperature can be given in RPBE. Any metal from the precursor by itself grows at this compound face's rates, though it would soon cover the face, so such growth may be false. At 250 to 275 °C in optB88-vdW the deposit rises in step with the precursor's dose, though the precursor alone deposits almost nothing. That run has only the shared steps, and may crowd the precursor's own O, N or Si differently, so either result may be false. The precursor's carbon has no sink in the model's main runs, so any that stays shuts the face, and limits the growth by assumption. A lack of deposition by the precursor alone, or a window's upper end, is therefore no sign that it's stable. In the other limit, if its carbon can also become graphite with no barrier, which may be too easy, the precursor alone first goes on depositing at 225 °C in rev-vdW-DF2. Only bare C atoms and chains become graphite, so any other fragments can jam the face, and delay that by over 100 K.", "rev-vdW-DF2": 498.0, "r²SCAN+rVV10": 523.0, "optB88-vdW": 473.0}, {"member": "Ni(tmeda)Cl2", "note": "With shared crowding, 673 K. Any metal from the precursor by itself grows at this compound face's rates, though it would soon cover the face, so such growth may be false. The precursor's carbon has no sink in the model's main runs, so any that stays shuts the face, and limits the growth by assumption. A lack of deposition by the precursor alone, or a window's upper end, is therefore no sign that it's stable. In the other limit, if its carbon can also become graphite with no barrier, which may be too easy, the precursor alone first goes on depositing at 350 °C in rev-vdW-DF2. Only bare C atoms and chains become graphite, so any other fragments can jam the face, and delay that by over 100 K. NiCl2 leaves as fast as its vapour pressure in the model allows at 350 to 375 °C in r²SCAN+rVV10. That rate is an upper bound, and the pressure can be several powers of ten off, so any etching, onset or end of growth there is unsure. Each functional takes free Ni(tmeda)Cl2 at its own lowest spin, with 0 unpaired electrons in rev-vdW-DF2, but 2 in r²SCAN+rVV10 and 2 in RPBE. On the face they all began from rev-vdW-DF2's spin, so one that favours another may bind it too weakly, by up to several tenths of an eV.", "rev-vdW-DF2": 623.0, "r²SCAN+rVV10": 723.0, "optB88-vdW": 673.0, "RPBE": 848.0}, {"member": "NiCp(NO)", "note": "With shared crowding, 723 K. As the precursor lands, a ligand already lets go of much of its hold on the metal, so its binding includes that, and its first barriers aren't those of the whole molecule. Whether a search finds such a form is partly chance, and can make similar precursors' binding differ by over 2 eV. The precursor's carbon has no sink in the model's main runs, so any that stays shuts the face, and limits the growth by assumption. A lack of deposition by the precursor alone, or a window's upper end, is therefore no sign that it's stable. In the other limit, if its carbon can also become graphite with no barrier, which may be too easy, the precursor alone first goes on depositing at 475 °C in rev-vdW-DF2. Only bare C atoms and chains become graphite, so any other fragments can jam the face, and delay that by over 100 K.", "rev-vdW-DF2": 748.0, "r²SCAN+rVV10": 748.0, "optB88-vdW": 748.0, "RPBE": 698.0}, {"member": "NiCp2", "note": "No temperature can be given in RPBE. With shared crowding, 748 K. The precursor's carbon has no sink in the model's main runs, so any that stays shuts the face, and limits the growth by assumption. A lack of deposition by the precursor alone, or a window's upper end, is therefore no sign that it's stable. In the other limit, if its carbon can also become graphite with no barrier, which may be too easy, the precursor alone first goes on depositing at 450 °C in rev-vdW-DF2. Only bare C atoms and chains become graphite, so any other fragments can jam the face, and delay that by over 100 K.", "rev-vdW-DF2": 723.0, "r²SCAN+rVV10": 748.0, "optB88-vdW": 723.0}], "agreement": {"all methods but RPBE": {"on_each_member's_sign": {"agree": 11, "disagree": 0}, "on_each_pair's_order": {"agree": 34, "disagree": 1, "too_close_to_tell": 20}}, "all methods": {"on_each_member's_sign": {"agree": 11, "disagree": 0}, "on_each_pair's_order": {"agree": 33, "disagree": 5, "too_close_to_tell": 17}}, "r²SCAN+rVV10 against rev-vdW-DF2": {"on_each_member's_sign": {"agree": 11, "disagree": 0}, "on_each_pair's_order": {"agree": 37, "disagree": 0, "too_close_to_tell": 18}, "mean_difference": 52.3, "mean_absolute_difference_as_percent_of_the_mean_size": 9.5, "mean_absolute_difference_in_changes_between_members_as_percent_of_their_mean_size": 35.8}, "optB88-vdW against rev-vdW-DF2": {"on_each_member's_sign": {"agree": 11, "disagree": 0}, "on_each_pair's_order": {"agree": 43, "disagree": 1, "too_close_to_tell": 11}, "mean_difference": -11.4, "mean_absolute_difference_as_percent_of_the_mean_size": 3.7, "mean_absolute_difference_in_changes_between_members_as_percent_of_their_mean_size": 20.5}, "RPBE against rev-vdW-DF2": {"on_each_member's_sign": {"agree": 7, "disagree": 0}, "on_each_pair's_order": {"agree": 15, "disagree": 4, "too_close_to_tell": 2}, "mean_difference": 53.6, "mean_absolute_difference_as_percent_of_the_mean_size": 13.6, "mean_absolute_difference_in_changes_between_members_as_percent_of_their_mean_size": 54.6}}}, {"quantity": "the width of the film's window of self-limited growth up to 400 °C, in K (25 for each temperature in it)", "methods_and_checks": ["Our own mean-field simulations of thermal ALD on one face of the film, every 25 °C from 50 to 650 °C, with rate constants from plane-wave DFT: rev-vdW-DF2's structures and vibrations, and each functional's single points. Doses are 10 Pa of the precursor for 2 s and 100 Pa of each co-reactant for 10 s. optB88-vdW is close kin to rev-vdW-DF2, and RPBE has no dispersion, which can give a molecule a false barrier to landing. The model has only the film's own surface and buries free carbon only where a quantity says so, so it can miss the decomposition that ends a real window. It assumes that by-products never return, so that an uphill cycle can run, that a dose of Si or B limits itself, and that just one layer of a compound film can react in a cycle, and mixes freely. It also assumes that H and a co-reactant's own species don't crowd the precursor's, though in DFT's layers they do. Many windows rest on that, so a note gives rev-vdW-DF2's value with shared crowding where it differs. Each cycle has its own list of steps, whose choice can change a carbon-bearing precursor's growth hundreds of times, and decide whether there is any. A full layer can jam, since a step's products need their whole size in it, which can give a false lack of growth. Growth can be very sensitive to those sizes: making one residue 7% smaller cut one cycle's a hundredfold, and giving fragments that differ only in H their own sizes, in place of one, moved some onsets by over 200 K, in several functionals alike. Growth counts as the film's where it's near its composition, the precursor doesn't go on depositing with its residues, and no one foreign solid stays favoured, with over one atom a nm² of its foreign elements on the face, through all the doses (in unlimited growth, the precursor's) of the last cycle, or of most of the last ones where they swing. One usually is after some dose, so a real film may be impure. Growth doesn't count as self-limited where a longer dose of the precursor, or of a co-reactant with Al or Zn, was found to raise the deposit steeply, to several layers. All four functionals put every checked deposition from a halide, a carbonyl or RuO4 too far uphill, by about half of its enthalpy's mean size, so a lack of growth, or etching, may be false even where they agree. This model missed our pass mark against published processes (70% of each outcome right, and temperatures within 50 K, better than guessing their median and 75% in order). So did an earlier version, whose cases guided its changes. It ran at its own doses, on flat faces, and is fitted to no case, but wasn't built blind to any. Growth counted, self-limited or not, at any temperature that the paper tried, unless one foreign solid stayed favoured. The figures are rev-vdW-DF2's. Its new cases are too few for a pass. Of 6 processes that grew the metal, it grew it in 3, but all of those are just old cases with one more dose. In 6 that grew an oxide or a nitride, it grew no metal, but nothing else either. For 7 precursors, its temperatures of decomposition were a mean 219 K from the published ones (42% of the absolute temperature; +162 K with its sign), or 120 K (23%; +40 K) if their carbon can become graphite, against 85 K for guessing their median. Many of the published ones are only upper bounds, and one is disputed. On the old cases, which are no test of the changes, it grew the metal in 19 of the 24 that did (RPBE in 4, and rev-vdW-DF2 in 2 if every adsorbate crowds every other), and wrongly in 3 of the 11 that didn't. It was off by 78 K (16%; +58 K) in 18 lowest reported temperatures of growth, against 47 K for guessing, and by 267 K (50%; +255 K) in 8 of decomposition, or 126 K (24%; +37 K) with graphite, against 86 K. Temperatures outside 50 to 650 °C count as those ends, and without graphite 9 of the 15 precursors didn't decompose below 650 °C. Most of the processes that grew the metal burn the ligands of Ru, Rh or Ir, and none confirms the model's growth from a chloride, or of a silicide or an aluminide. The model also missed our pass mark on published processes for Co, Cu, Ni, Pt, W and four nitrides, with no silicide or aluminide among them. They were listed beforehand, but the model was then changed after runs on closely related cycles, and a few weren't calculated. In rev-vdW-DF2 it grew the metal in 13 of 15 that did (7 if every adsorbate crowds every other, and 4 in RPBE), though two of those were only a Cu precursor's own decomposition. The count stayed at 13 until more of nitrogen's steps were added, which made it 14, but that came after these results had been seen, so the gain is no test. It grew the metal in just 2 of 12 more that had been set aside as poorer tests. It grew a conducting nitride in 2 of 10 that did, and only from 450 °C. Of 28 that gave an oxide, another nitride or nothing, it wrongly grew the conductor in 11 (4 with that crowding), and nothing in 14. With O₂ or O₃ as the only co-reactant, all 12 processes of Co, Cu, Ni and W really gave oxides, but it gave the metal in 7. It was off by a mean 122 K (23% of the absolute temperature; +89 K with its sign) in 11 lowest reported temperatures of growth, most of all on the nitrides, against 79 K for guessing their median. In 11 temperatures of decomposition, many only bounds and none on Cu or Ni, it was off by 264 K (51%; +264 K), or 135 K (26%; +84 K) with graphite, against 66 K. Those figures count as 650 °C the 2 that didn't grow below that, and the 7 that didn't decompose (1 with graphite)."], "members": [{"member": "Ni(CH2CHCH2)2", "note": "Any metal from the precursor by itself grows at this compound face's rates, though it would soon cover the face, so such growth may be false. As the precursor lands, a ligand already lets go of much of its hold on the metal, so its binding includes that, and its first barriers aren't those of the whole molecule. Whether a search finds such a form is partly chance, and can make similar precursors' binding differ by over 2 eV. The precursor's carbon has no sink in the model's main runs, so any that stays shuts the face, and limits the growth by assumption. A lack of deposition by the precursor alone, or a window's upper end, is therefore no sign that it's stable. In the other limit, if its carbon can also become graphite with no barrier, which may be too easy, the precursor alone first goes on depositing at 125 °C in rev-vdW-DF2. Only bare C atoms and chains become graphite, so any other fragments can jam the face, and delay that by over 100 K. Growth counts as self-limited at 150 °C in optB88-vdW, though it's unlimited at a lower temperature. Only thresholds tell the two apart, so it may still rise in step with the dose. In rev-vdW-DF2 at 175 to 300 °C a dose converts or removes nearly all of the main solid in the one layer within reach, so with a deeper reach it might go on. Near or below the simulated amounts of Si*, DFT's layers rebuild the face or react, so their saturation is unsure, and a real face may go on reacting.", "rev-vdW-DF2": 0.0, "r²SCAN+rVV10": 0.0, "optB88-vdW": 0.0, "RPBE": 0.0}, {"member": "Ni(CH2CHCH2)Cp", "note": "Any metal from the precursor by itself grows at this compound face's rates, though it would soon cover the face, so such growth may be false. As the precursor lands, a ligand already lets go of much of its hold on the metal, so its binding includes that, and its first barriers aren't those of the whole molecule. Whether a search finds such a form is partly chance, and can make similar precursors' binding differ by over 2 eV. The precursor's carbon has no sink in the model's main runs, so any that stays shuts the face, and limits the growth by assumption. A lack of deposition by the precursor alone, or a window's upper end, is therefore no sign that it's stable. In the other limit, if its carbon can also become graphite with no barrier, which may be too easy, the precursor alone first goes on depositing at 475 °C in rev-vdW-DF2. Only bare C atoms and chains become graphite, so any other fragments can jam the face, and delay that by over 100 K. Near or below the simulated amounts of Si*, DFT's layers rebuild the face or react, so their saturation is unsure, and a real face may go on reacting.", "rev-vdW-DF2": 0.0, "r²SCAN+rVV10": 0.0, "optB88-vdW": 0.0, "RPBE": 0.0}, {"member": "Ni(CO)4", "note": "Any metal from the precursor by itself grows at this compound face's rates, though it would soon cover the face, so such growth may be false. The precursor's carbon has no sink in the model's main runs, so any that stays shuts the face, and limits the growth by assumption. A lack of deposition by the precursor alone, or a window's upper end, is therefore no sign that it's stable. In the other limit, if its carbon can also become graphite with no barrier, which may be too easy, the precursor alone first goes on depositing at 50 °C in rev-vdW-DF2. Only bare C atoms and chains become graphite, so any other fragments can jam the face, and delay that by over 100 K. Near or below the simulated amounts of Si*, DFT's layers rebuild the face or react, so their saturation is unsure, and a real face may go on reacting.", "rev-vdW-DF2": 0.0, "r²SCAN+rVV10": 0.0, "optB88-vdW": 0.0, "RPBE": 0.0}, {"member": "Ni(EtCp)2", "note": "Any metal from the precursor by itself grows at this compound face's rates, though it would soon cover the face, so such growth may be false. At 600 to 625 °C in rev-vdW-DF2 the deposit rises in step with the precursor's dose, though the precursor alone deposits almost nothing. That run has only the shared steps, and may crowd the precursor's own O, N or Si differently, so either result may be false. The precursor's carbon has no sink in the model's main runs, so any that stays shuts the face, and limits the growth by assumption. A lack of deposition by the precursor alone, or a window's upper end, is therefore no sign that it's stable. In the other limit, if its carbon can also become graphite with no barrier, which may be too easy, the precursor alone first goes on depositing at 225 °C in rev-vdW-DF2. Only bare C atoms and chains become graphite, so any other fragments can jam the face, and delay that by over 100 K. Growth counts as self-limited at 425 to 550 °C in rev-vdW-DF2, though it's unlimited at a lower temperature. Only thresholds tell the two apart, so it may still rise in step with the dose. Near or below the simulated amounts of Si*, DFT's layers rebuild the face or react, so their saturation is unsure, and a real face may go on reacting.", "rev-vdW-DF2": 0.0, "r²SCAN+rVV10": 0.0, "optB88-vdW": 0.0, "RPBE": 0.0}, {"member": "Ni(Me-amd)2", "note": "Any metal from the precursor by itself grows at this compound face's rates, though it would soon cover the face, so such growth may be false. As the precursor lands, a ligand already lets go of much of its hold on the metal, so its binding includes that, and its first barriers aren't those of the whole molecule. Whether a search finds such a form is partly chance, and can make similar precursors' binding differ by over 2 eV. The precursor's carbon has no sink in the model's main runs, so any that stays shuts the face, and limits the growth by assumption. A lack of deposition by the precursor alone, or a window's upper end, is therefore no sign that it's stable. In the other limit, if its carbon can also become graphite with no barrier, which may be too easy, the precursor alone first goes on depositing at 50 °C in rev-vdW-DF2. Only bare C atoms and chains become graphite, so any other fragments can jam the face, and delay that by over 100 K. At 100 to 125 °C in rev-vdW-DF2; 150 °C in r²SCAN+rVV10 the cycles don't settle, but swing, and their mean is given. Such swings need the model's uniform layer, and may not be real. In rev-vdW-DF2 at 125 to 150 °C a dose converts or removes nearly all of the main solid in the one layer within reach, so with a deeper reach it might go on. Near or below the simulated amounts of Si*, DFT's layers rebuild the face or react, so their saturation is unsure, and a real face may go on reacting.", "rev-vdW-DF2": 0.0, "r²SCAN+rVV10": 0.0, "optB88-vdW": 0.0, "RPBE": 0.0}, {"member": "Ni(PF3)4", "note": "Any metal from the precursor by itself grows at this compound face's rates, though it would soon cover the face, so such growth may be false. Growth counts as self-limited at 125 °C in optB88-vdW, though it's unlimited at a lower temperature. Only thresholds tell the two apart, so it may still rise in step with the dose. Near or below the simulated amounts of Si*, DFT's layers rebuild the face or react, so their saturation is unsure, and a real face may go on reacting.", "rev-vdW-DF2": 0.0, "r²SCAN+rVV10": 0.0, "optB88-vdW": 0.0, "RPBE": 0.0}, {"member": "Ni(dmap)2", "note": "Any metal from the precursor by itself grows at this compound face's rates, though it would soon cover the face, so such growth may be false. The precursor's carbon has no sink in the model's main runs, so any that stays shuts the face, and limits the growth by assumption. A lack of deposition by the precursor alone, or a window's upper end, is therefore no sign that it's stable. In the other limit, if its carbon can also become graphite with no barrier, which may be too easy, the precursor alone first goes on depositing at 425 °C in rev-vdW-DF2. Only bare C atoms and chains become graphite, so any other fragments can jam the face, and delay that by over 100 K. Near or below the simulated amounts of Si*, DFT's layers rebuild the face or react, so their saturation is unsure, and a real face may go on reacting.", "rev-vdW-DF2": 0.0, "r²SCAN+rVV10": 0.0, "optB88-vdW": 0.0, "RPBE": 0.0}, {"member": "Ni(iPr-amd)2", "note": "Any metal from the precursor by itself grows at this compound face's rates, though it would soon cover the face, so such growth may be false. The precursor's carbon has no sink in the model's main runs, so any that stays shuts the face, and limits the growth by assumption. A lack of deposition by the precursor alone, or a window's upper end, is therefore no sign that it's stable. In the other limit, if its carbon can also become graphite with no barrier, which may be too easy, the precursor alone first goes on depositing at 200 °C in rev-vdW-DF2. Only bare C atoms and chains become graphite, so any other fragments can jam the face, and delay that by over 100 K. Growth counts as self-limited at 175 °C in rev-vdW-DF2, but may not be saturated, since at up to 100 K less the deposit rises steeply with a longer dose. In rev-vdW-DF2 at 250 to 300 °C a dose converts or removes nearly all of the main solid in the one layer within reach, so with a deeper reach it might go on. Near or below the simulated amounts of Si*, DFT's layers rebuild the face or react, so their saturation is unsure, and a real face may go on reacting.", "rev-vdW-DF2": 0.0, "r²SCAN+rVV10": 0.0, "optB88-vdW": 0.0, "RPBE": 0.0}, {"member": "Ni(iPr-dad)2", "note": "Any metal from the precursor by itself grows at this compound face's rates, though it would soon cover the face, so such growth may be false. At 250 to 275 °C in optB88-vdW the deposit rises in step with the precursor's dose, though the precursor alone deposits almost nothing. That run has only the shared steps, and may crowd the precursor's own O, N or Si differently, so either result may be false. The precursor's carbon has no sink in the model's main runs, so any that stays shuts the face, and limits the growth by assumption. A lack of deposition by the precursor alone, or a window's upper end, is therefore no sign that it's stable. In the other limit, if its carbon can also become graphite with no barrier, which may be too easy, the precursor alone first goes on depositing at 225 °C in rev-vdW-DF2. Only bare C atoms and chains become graphite, so any other fragments can jam the face, and delay that by over 100 K. Growth counts as self-limited at 425 to 650 °C in r²SCAN+rVV10; 225 °C in optB88-vdW, though it's unlimited at a lower temperature. Only thresholds tell the two apart, so it may still rise in step with the dose. At 225 to 250 °C in optB88-vdW the cycles don't settle, but swing, and their mean is given. Such swings need the model's uniform layer, and may not be real. Near or below the simulated amounts of Si*, DFT's layers rebuild the face or react, so their saturation is unsure, and a real face may go on reacting.", "rev-vdW-DF2": 0.0, "r²SCAN+rVV10": 0.0, "optB88-vdW": 0.0, "RPBE": 0.0}, {"member": "Ni(tmeda)Cl2", "note": "Any metal from the precursor by itself grows at this compound face's rates, though it would soon cover the face, so such growth may be false. The precursor's carbon has no sink in the model's main runs, so any that stays shuts the face, and limits the growth by assumption. A lack of deposition by the precursor alone, or a window's upper end, is therefore no sign that it's stable. In the other limit, if its carbon can also become graphite with no barrier, which may be too easy, the precursor alone first goes on depositing at 350 °C in rev-vdW-DF2. Only bare C atoms and chains become graphite, so any other fragments can jam the face, and delay that by over 100 K. NiCl2 leaves as fast as its vapour pressure in the model allows at 350 to 375 °C in r²SCAN+rVV10. That rate is an upper bound, and the pressure can be several powers of ten off, so any etching, onset or end of growth there is unsure. Each functional takes free Ni(tmeda)Cl2 at its own lowest spin, with 0 unpaired electrons in rev-vdW-DF2, but 2 in r²SCAN+rVV10 and 2 in RPBE. On the face they all began from rev-vdW-DF2's spin, so one that favours another may bind it too weakly, by up to several tenths of an eV. In rev-vdW-DF2 at 50 to 400 °C a dose converts or removes nearly all of the main solid in the one layer within reach, so with a deeper reach it might go on. Near or below the simulated amounts of Si*, DFT's layers rebuild the face or react, so their saturation is unsure, and a real face may go on reacting.", "rev-vdW-DF2": 0.0, "optB88-vdW": 0.0, "RPBE": 0.0}, {"member": "NiCl2", "note": "With shared crowding, 0 K. For this halide the functionals may err downhill. rev-vdW-DF2's enthalpy of NiCl2(g) → Ni(s) + Cl2(g) at 25 °C is 0.29 eV, 63% under CCSD(T)'s 0.78 (which uses the metal's measured sublimation), and optB88-vdW's is near it. So their growth, above all by the precursor alone, may be false or begin too cold. Any metal from the precursor by itself grows at this compound face's rates, though it would soon cover the face, so such growth may be false. In rev-vdW-DF2 NiCl2's dose is over 10,000 times its vapour pressure at 50 to 275 °C, so it would probably just condense there. The model doesn't let it, so any growth there may be false. Growth counts as self-limited at 450 to 650 °C in RPBE, though it's unlimited at a lower temperature. Only thresholds tell the two apart, so it may still rise in step with the dose. In rev-vdW-DF2 at 75 to 400 °C a dose converts or removes nearly all of the main solid in the one layer within reach, so with a deeper reach it might go on. Near or below the simulated amounts of Si*, DFT's layers rebuild the face or react, so their saturation is unsure, and a real face may go on reacting.", "r²SCAN+rVV10": 0.0, "optB88-vdW": 0.0}, {"member": "NiCp(NO)", "note": "As the precursor lands, a ligand already lets go of much of its hold on the metal, so its binding includes that, and its first barriers aren't those of the whole molecule. Whether a search finds such a form is partly chance, and can make similar precursors' binding differ by over 2 eV. The precursor's carbon has no sink in the model's main runs, so any that stays shuts the face, and limits the growth by assumption. A lack of deposition by the precursor alone, or a window's upper end, is therefore no sign that it's stable. In the other limit, if its carbon can also become graphite with no barrier, which may be too easy, the precursor alone first goes on depositing at 475 °C in rev-vdW-DF2. Only bare C atoms and chains become graphite, so any other fragments can jam the face, and delay that by over 100 K. Near or below the simulated amounts of Si*, DFT's layers rebuild the face or react, so their saturation is unsure, and a real face may go on reacting.", "rev-vdW-DF2": 0.0, "r²SCAN+rVV10": 0.0, "optB88-vdW": 0.0, "RPBE": 0.0}, {"member": "NiCp2", "note": "The precursor's carbon has no sink in the model's main runs, so any that stays shuts the face, and limits the growth by assumption. A lack of deposition by the precursor alone, or a window's upper end, is therefore no sign that it's stable. In the other limit, if its carbon can also become graphite with no barrier, which may be too easy, the precursor alone first goes on depositing at 450 °C in rev-vdW-DF2. Only bare C atoms and chains become graphite, so any other fragments can jam the face, and delay that by over 100 K. Near or below the simulated amounts of Si*, DFT's layers rebuild the face or react, so their saturation is unsure, and a real face may go on reacting.", "rev-vdW-DF2": 0.0, "r²SCAN+rVV10": 0.0, "optB88-vdW": 0.0, "RPBE": 0.0}]}]}